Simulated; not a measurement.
{"series": "Thermal ALD from TiI4 and SiH3N(CH3)2", "what_changes": "the film or its face", "about": "These values are gathered from the members' own records, and the series may have further members that aren't given here. A pair of members is compared in the methods that have both. The methods disagree on it if two put it in opposite orders, each by more than any stated margin, and it's otherwise too close to tell if one is within that margin. Signs are counted likewise. A percentage is null where the mean size is within the margin. Agreement between methods doesn't show that they're right.", "quantities": [{"quantity": "the width of the film's window of self-limited growth up to 400 °C, in K (25 for each temperature in it)", "methods_and_checks": ["Our own mean-field simulations of thermal ALD on one face of the film, every 25 °C from 50 to 650 °C, with rate constants from plane-wave DFT: rev-vdW-DF2's structures and vibrations, and each functional's single points. Doses are 10 Pa of the precursor for 2 s and 100 Pa of each co-reactant for 10 s. optB88-vdW is close kin to rev-vdW-DF2, and RPBE has no dispersion, which can give a molecule a false barrier to landing. The model has only the film's own surface and buries free carbon only where a quantity says so, so it can miss the decomposition that ends a real window. It assumes that by-products never return, so that an uphill cycle can run, that a dose of Si or B limits itself, and that just one layer of a compound film can react in a cycle, and mixes freely. It also assumes that H and a co-reactant's own species don't crowd the precursor's, though in DFT's layers they do. Many windows rest on that, so a note gives rev-vdW-DF2's value with shared crowding where it differs. Each cycle has its own list of steps, whose choice can change a carbon-bearing precursor's growth hundreds of times, and decide whether there is any. A full layer can jam, since a step's products need their whole size in it, which can give a false lack of growth. Growth can be very sensitive to those sizes: making one residue 7% smaller cut one cycle's a hundredfold, and giving fragments that differ only in H their own sizes, in place of one, moved some onsets by over 200 K, in several functionals alike. Growth counts as the film's where it's near its composition, the precursor doesn't go on depositing with its residues, and no one foreign solid stays favoured, with over one atom a nm² of its foreign elements on the face, through all the doses (in unlimited growth, the precursor's) of the last cycle, or of most of the last ones where they swing. One usually is after some dose, so a real film may be impure. Growth doesn't count as self-limited where a longer dose of the precursor, or of a co-reactant with Al or Zn, was found to raise the deposit steeply, to several layers. All four functionals put every checked deposition from a halide, a carbonyl or RuO4 too far uphill, by about half of its enthalpy's mean size, so a lack of growth, or etching, may be false even where they agree. This model missed our pass mark against published processes (70% of each outcome right, and temperatures within 50 K, better than guessing their median and 75% in order). So did an earlier version, whose cases guided its changes. It ran at its own doses, on flat faces, and is fitted to no case, but wasn't built blind to any. Growth counted, self-limited or not, at any temperature that the paper tried, unless one foreign solid stayed favoured. The figures are rev-vdW-DF2's. Its new cases are too few for a pass. Of 6 processes that grew the metal, it grew it in 3, but all of those are just old cases with one more dose. In 6 that grew an oxide or a nitride, it grew no metal, but nothing else either. For 7 precursors, its temperatures of decomposition were a mean 219 K from the published ones (42% of the absolute temperature; +162 K with its sign), or 120 K (23%; +40 K) if their carbon can become graphite, against 85 K for guessing their median. Many of the published ones are only upper bounds, and one is disputed. On the old cases, which are no test of the changes, it grew the metal in 19 of the 24 that did (RPBE in 4, and rev-vdW-DF2 in 2 if every adsorbate crowds every other), and wrongly in 3 of the 11 that didn't. It was off by 78 K (16%; +58 K) in 18 lowest reported temperatures of growth, against 47 K for guessing, and by 267 K (50%; +255 K) in 8 of decomposition, or 126 K (24%; +37 K) with graphite, against 86 K. Temperatures outside 50 to 650 °C count as those ends, and without graphite 9 of the 15 precursors didn't decompose below 650 °C. Most of the processes that grew the metal burn the ligands of Ru, Rh or Ir, and none confirms the model's growth from a chloride, or of a silicide or an aluminide. The model also missed our pass mark on published processes for Co, Cu, Ni, Pt, W and four nitrides, with no silicide or aluminide among them. They were listed beforehand, but the model was then changed after runs on closely related cycles, and a few weren't calculated. In rev-vdW-DF2 it grew the metal in 13 of 15 that did (7 if every adsorbate crowds every other, and 4 in RPBE), though two of those were only a Cu precursor's own decomposition. The count stayed at 13 until more of nitrogen's steps were added, which made it 14, but that came after these results had been seen, so the gain is no test. It grew the metal in just 2 of 12 more that had been set aside as poorer tests. It grew a conducting nitride in 2 of 10 that did, and only from 450 °C. Of 28 that gave an oxide, another nitride or nothing, it wrongly grew the conductor in 11 (4 with that crowding), and nothing in 14. With O₂ or O₃ as the only co-reactant, all 12 processes of Co, Cu, Ni and W really gave oxides, but it gave the metal in 7. It was off by a mean 122 K (23% of the absolute temperature; +89 K with its sign) in 11 lowest reported temperatures of growth, most of all on the nitrides, against 79 K for guessing their median. In 11 temperatures of decomposition, many only bounds and none on Cu or Ni, it was off by 264 K (51%; +264 K), or 135 K (26%; +84 K) with graphite, against 66 K. Those figures count as 650 °C the 2 that didn't grow below that, and the 7 that didn't decompose (1 with graphite)."], "members": [{"member": "C49-TiSi₂(021)", "note": "With shared crowding, 75 K. ", "rev-vdW-DF2": 0.0, "r²SCAN+rVV10": 0.0, "optB88-vdW": 0.0, "RPBE": 0.0}, {"member": "C54-TiSi₂(111)", "note": "Near or below the simulated amounts of C* and Si*, DFT's layers rebuild the face or react, so their saturation is unsure, and a real face may go on reacting.", "rev-vdW-DF2": 0.0, "r²SCAN+rVV10": 0.0, "optB88-vdW": 0.0, "RPBE": 0.0}, {"member": "C54-TiSi₂(131)", "note": "Up to 400 °C the film is etched as TiI3 (which is assumed to be as volatile as TiBr3) in only some functionals (375 to 400 °C in RPBE), so that may be their error. Near or below the simulated amounts of Si*, DFT's layers rebuild the face or react, so their saturation is unsure, and a real face may go on reacting.", "rev-vdW-DF2": 0.0, "r²SCAN+rVV10": 0.0, "optB88-vdW": 0.0}, {"member": "TiSi(210)", "rev-vdW-DF2": 0.0, "r²SCAN+rVV10": 0.0, "optB88-vdW": 0.0, "RPBE": 0.0}, {"member": "Ti₅Si₃(0001)", "note": "Up to 400 °C the film is etched as TiI3 (which is assumed to be as volatile as TiBr3) in only some functionals (400 °C in RPBE), so that may be their error.", "rev-vdW-DF2": 0.0, "r²SCAN+rVV10": 0.0, "optB88-vdW": 0.0, "RPBE": 0.0}]}]}